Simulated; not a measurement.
{"material": "Pm-3m Ti₃AlC(100) on Pm-3m CsPbCl₃(100)", "family": "metals on semiconductors and insulators", "design": {"substrate": "CsPbCl3", "film": "Ti3AlC", "fit": 1}, "method": "One abrupt interface between two stoichiometric slabs in vacuum, at 0 K, with the film strained to the substrate. Indices are on the axes of each space group's standard setting. Each crystal was relaxed beforehand in r²SCAN+rVV10 in VASP. The learned potential PET-MAD ranked its faces and endings, and with D3 chose the arrangement, and but for magnetic metals and some other magnets set the film's thinning and inner displacements and each slab's far face, which DFT holds as they are. r²SCAN+rVV10 in our DFT code (PAW, 480 eV, dipole correction) relaxed up to 6 Å on each side of the interface, and the same atoms of each slab alone, for up to three pairs of endings. The values are those of the pair with the highest work of separation less the cost of its two cuts, which is the potential's less what the bare slabs gain in DFT. Band edges are those of the unstrained bulk crystals in HSE06, plus any spin–orbit shift, lined up by the atoms' potentials in each slab's middle, and followed to the interface along any field there. The spin–orbit shifts of CsPbCl₃ are HSE06's own, on that build. They're how far the whole zone's edges move, against the mean potential, when the coupling is turned on.", "check_against_measurements": {"summary": "The barriers were compared with published measurements on 249 pairs, whatever face was measured and with a pair's two barriers related by its measured gap, and were 0.45 eV off for electrons and 0.53 for holes (root mean square), with the largest misses on wide gaps. Their differences between two substrates under one metal beat predicting none, though for electrons only narrowly without the gaps of over 5 eV, but those between two metals on one substrate didn't: they were 0.44 eV off against 0.38, though 70% of those measured at 0.2 eV or more had the right sign. The works were compared with those of 62 pairs, mostly from liquid drops on ceramics or glass and then raised by 28% (the median by which the solid metals' calculated surface energies exceed their liquids' measured surface tensions), and were 0.76 J/m² too high on average, most of all on nitrides, SiC and diamond, and their differences were worse than predicting none (1.04 against 0.54 J/m²). The dipole is unchecked. Where two metals' barriers were calculated to differ by 0.65 eV or more, the measured difference was typically a third of that, so a ranking of metals is the calculation's, and may not hold in real contacts. The 25 electron barriers that were calculated at 0.6 eV or less, with 1.5 eV or more for holes, were 0.5 eV too low on average. About a fifth of the library was added after this comparison: most of its magnets, ordered alloys and semimetals, every crystal of over 24 atoms, and those with Pr, Nd or a noble gas. Eleven electron barriers with those metals, seven of them Cr's, were then 0.77 eV off, or 0.43 without Cr on BN, which was 2.2 eV too low. Three more were stopped unfinished.", "properties": {"electron barrier": {"bar": "missed, with an error in a change of substrate of 0.63 eV, against a bar of 0.40 and 1.31 for predicting no change", "least_change_taken_as_resolved": "0.65 eV"}, "hole barrier": {"bar": "missed, with an error in a change of substrate of 0.80 eV, against a bar of 0.40 and 1.71 for predicting no change", "least_change_taken_as_resolved": "0.8 eV"}}, "failed": {"a barrier's change between two metals on one substrate": "an error of 0.44 eV, against a bar of 0.40 and 0.38 for predicting no change", "work of separation": "an error in a change of 1.04 J/m², against a bar of 0.45 and 0.54 for predicting no change"}}, "known_limit": "Against measurements of liquid metals on crystals with a gap, this method's works of separation did worse than predicting no change. They are those of ideal, clean faces, and can be many times the measured ones, above all on diamond, SiC and nitrides.", "warnings": ["Nothing tests how far the two crystals would react in time, or whether this interface could be grown. Other faces, endings or oxygen contents can give very different values."], "caution": "Some of these results are doubtful; see the notes after them.", "substrate": {"formula": "CsPbCl3", "space_group": "Pm-3m", "lattice_lengths_A": [5.625, 5.625, 5.625], "face": "(100)", "cells_in_the_ending": 1, "outer_planes_before_relaxing": "PbCl₂, CsCl at 2.8 Å", "on_the_relaxed_bare_face": "each element's outermost atom lies at a depth of 0.0 Å for Pb, 0.4 Å for Cl and 2.7 Å for Cs", "hse06_gap_eV": 1.34, "r2scan_rvv10_gap_without_spin_orbit_coupling_eV": 2.31, "spin_orbit_coupling_included": true, "bare_ionisation_energy_eV": 4.92, "bare_electron_affinity_eV": 3.58}, "film": {"formula": "Ti3AlC", "space_group": "Pm-3m", "lattice_lengths_A": [4.163, 4.163, 4.163], "face": "(100)", "cells_in_the_ending": 1, "outer_planes_before_relaxing": "Ti₂C, TiAl at 2.1 Å", "on_the_relaxed_bare_face": "each element's outermost atom lies at a depth of 0.0 Å for C, 0.4 Å for Ti and 2.4 Å for Al", "note": "The lattice lengths are the unstrained crystal's, and the bare levels the strained film's.", "bare_work_function_eV": 4.51}, "fit": "2 cells of Ti₃AlC(100) on 1 of CsPbCl₃(100), with [01-1] along [010], in 31.6 Å² and 50 atoms; the film is strained by −4.5% and −4.5% in the plane and +3.0% along its normal", "values": {"electron_barrier_eV": 0.08, "hole_barrier_eV": 1.26, "work_of_separation_J_per_m2": 1.38, "shortest_distance_across_A": 2.41, "interface_dipole_eV": 0.85}, "standard_errors": {}, "definitions": {"electron_barrier_eV": "The substrate's conduction edge less the Fermi level.", "hole_barrier_eV": "The Fermi level less the substrate's valence edge.", "work_of_separation_J_per_m2": "The energy to part the interface into two relaxed slabs, with the film still strained.", "shortest_distance_across_A": "The shortest distance between an atom of the substrate and one of the film.", "interface_dipole_eV": "How far joining raises the film's levels against the substrate's, from where a common vacuum level puts them."}, "search": ["the learned potential PET-MAD, with D3's dispersion, relaxed 32 placings of 4 pairs of endings, and has a work of separation of 1.57 J/m² for this one", "CsPbCl₃ ends, before relaxing and in one cell of its face, in PbCl₂, CsCl at 2.8 Å", "Ti₃AlC ends, before relaxing and in one cell of its face, in Ti₂C, TiAl at 2.1 Å"], "other_endings": null, "bonding": "shortest distance across 2.41 Å (Ti–Cl, the film's atom first); contacts within 1.17 times their covalent radii and 0.7 Å of both atoms' shortest: Ti–Cl 12.6 per nm² at 2.41–2.53 Å, Ti–Pb 3.2 per nm² at 3.06 Å", "structure": {"cell_A": [[5.625, 0.0, 0.0], [0.0, 5.625, 0.0], [0.0, 0.0, 46.08]], "symbols": "Cs Cl Pb Cl Cl Cs Cl Pb Cl Cl Cs Cl Pb Cl Cl Cs Cl Pb Cl Cl Ti Al Ti Ti C Ti Al Ti Ti C Ti Al Ti Ti C Ti Al Ti Ti C Ti Al Ti Ti C Ti Al Ti Ti C", "substrate_atoms": 20, "positions_from_the_learned_potential_A": [[5.62, 5.62, 7.23], [2.78, 2.8, 6.68], [2.8, 2.81, 9.45], [5.62, 2.8, 9.59], [2.79, 0.0, 9.59], [0.0, 0.0, 12.38], [2.81, 2.81, 12.38], [2.81, 2.81, 15.19], [0.0, 2.81, 15.19], [2.81, 0.0, 15.19], [0.0, 0.0, 18.0], [2.81, 2.81, 18.0], [2.81, 2.81, 20.82], [0.0, 2.81, 20.82], [2.81, 0.0, 20.82], [5.33, 5.62, 23.23], [3.29, 2.82, 23.66], [1.13, 2.82, 25.91], [4.3, 4.23, 26.91], [1.93, 0.24, 25.9], [3.88, 1.74, 39.4], [3.88, 4.55, 39.37], [5.28, 3.14, 37.32], [2.47, 3.14, 37.32], [3.88, 1.73, 37.31], [3.88, 1.73, 35.2], [3.88, 4.55, 35.18], [5.44, 2.98, 33.05], [2.63, 3.29, 33.06], [3.88, 1.73, 33.04], [3.82, 1.69, 30.92], [3.94, 4.47, 30.95], [5.51, 2.92, 28.73], [2.7, 3.52, 28.67], [3.76, 1.76, 28.75], [1.06, 4.55, 39.4], [1.06, 1.74, 39.37], [2.47, 0.33, 37.32], [5.28, 0.33, 37.32], [1.06, 4.55, 37.31], [1.07, 4.55, 35.2], [1.06, 1.74, 35.18], [2.3, 0.5, 33.06], [5.13, 0.17, 33.06], [1.07, 4.54, 33.06], [1.12, 4.59, 30.93], [1.04, 1.75, 30.88], [1.98, 0.83, 28.33], [4.9, 0.09, 28.74], [1.05, 4.69, 28.82]], "relaxed_positions_A": [[5.62, 5.62, 7.23], [2.78, 2.8, 6.68], [2.8, 2.81, 9.45], [5.62, 2.8, 9.59], [2.79, 0.0, 9.59], [0.0, 0.0, 12.38], [2.81, 2.81, 12.38], [2.81, 2.81, 15.19], [0.0, 2.81, 15.19], [2.81, 0.0, 15.19], [0.0, 0.0, 18.0], [2.81, 2.81, 18.0], [2.81, 2.81, 20.82], [0.0, 2.81, 20.82], [2.81, 0.0, 20.82], [5.39, 5.6, 23.17], [3.31, 2.81, 23.62], [1.09, 2.75, 25.9], [4.33, 4.21, 26.88], [1.93, 0.18, 25.92], [3.85, 1.75, 39.39], [3.85, 4.57, 39.36], [5.26, 3.16, 37.32], [2.44, 3.16, 37.32], [3.85, 1.75, 37.31], [3.85, 1.75, 35.19], [3.85, 4.56, 35.17], [5.41, 3.0, 33.04], [2.6, 3.31, 33.06], [3.85, 1.75, 33.03], [3.8, 1.73, 30.89], [3.88, 4.53, 30.94], [5.52, 2.93, 28.71], [2.72, 3.55, 28.61], [3.77, 1.77, 28.79], [1.04, 4.57, 39.39], [1.04, 1.75, 39.36], [2.44, 0.34, 37.32], [5.26, 0.34, 37.32], [1.04, 4.56, 37.31], [1.04, 4.56, 35.19], [1.04, 1.75, 35.17], [2.28, 0.51, 33.05], [5.1, 0.19, 33.05], [1.04, 4.56, 33.05], [1.07, 4.59, 30.92], [1.03, 1.74, 30.92], [2.0, 0.81, 28.35], [4.91, 0.09, 28.67], [1.06, 4.68, 28.86]], "largest_force_eV_per_A": 0.072}, "notes_on_the_results": {"warnings": ["The slab of CsPbCl₃ carries a field, by which its levels are put 0.12 eV higher at the interface than in its middle. The values are less sure for that.", "The joined cell has rearranged, moving an atom of Cl in CsPbCl₃ by 2.0 Å, and another search could end elsewhere.", "The crystals have begun to react or mix, and the values include that. These atoms have lost at least half of their shortest bonds to their own crystal, and are bonded to the other: 1 Cl of CsPbCl₃ (from Pb to Ti).", "The comparison with measurements had no search of the whole zone, and took every spin–orbit shift from r²SCAN, so it doesn't test how the edges of CsPbCl₃ are found here."], "why_null": "Values of other_endings that aren't known to be sound are left out."}, "run_times": ["structure search with the learned potential PET-MAD and D3 (50 atoms): 110 s on 16 vCPUs (Intel Xeon).", "r²SCAN+rVV10 potentials and edges of a bulk crystal in our DFT code (5 atoms): 5 s on 16 vCPUs (AMD EPYC).", "HSE06 band edges of a bulk crystal in our DFT code (5 atoms): 9 s on 16 vCPUs (AMD EPYC).", "r²SCAN+rVV10 relaxation of a slab in our DFT code, 7 runs (20 to 50 atoms): 38 to 254 s each on 16 vCPUs (Intel Xeon).", "r²SCAN+rVV10 single point of a slab in our DFT code, 7 runs (20 to 50 atoms): 31 to 242 s each on 16 vCPUs (Intel Xeon).", "HSE06 band edges of CsPbCl₃, at listed points and over the zone, in our DFT code (5 atoms): 10 s on 16 vCPUs (AMD EPYC).", "HSE06 band edges of CsPbCl₃ over the zone, without and with spin–orbit coupling, each started from r²SCAN, in our DFT code (5 atoms): 109 s on 16 vCPUs (Intel Xeon)."]}